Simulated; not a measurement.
{"material": "P2₁/m Zn₃Mo₂O₉(101) on P4₂/mnm TiO₂(110)", "family": "junctions of semiconductors and insulators", "design": {"substrate": "TiO2", "film": "Zn3Mo2O9", "fit": 1}, "method": "One abrupt interface between two stoichiometric slabs in vacuum, at 0 K, with the film strained to the substrate. Indices are on the axes of each space group's standard setting. Each crystal was relaxed beforehand in r²SCAN+rVV10 in VASP. The learned potential PET-MAD ranked its faces and endings, and with D3 chose the arrangement, and but for magnetic metals and some other magnets set the film's thinning and inner displacements and each slab's far face, which DFT holds as they are. r²SCAN+rVV10 in our DFT code (PAW, 480 eV, dipole correction) relaxed up to 6 Å on each side of the interface, and the same atoms of each slab alone, for up to three pairs of endings. The values are those of the pair with the highest work of separation less the cost of its two cuts, which is the potential's less what the bare slabs gain in DFT. Band edges are those of the unstrained bulk crystals in HSE06, plus any spin–orbit shift from r²SCAN in VASP, lined up by the atoms' potentials in each slab's middle, and followed to the interface along any field there.", "check_against_measurements": {"summary": "The valence offsets were compared with published measurements on 103 pairs, whatever face was measured, and the conduction offsets on 40, many of them derived from measured gaps. They were 0.91 and 0.93 eV off (root mean square). Half of the valence offsets were within 0.38 eV, but 19 missed by over 1 eV, and the worst by 3.9 eV. Sorted afterwards, those with a face that is said to be made neutral by a partly filled plane, or with a warning of a field, did no better than predicting no change, and those with a gap of over 6 eV were about 1.2 eV off. The work and the dipole are unchecked. About a fifth of the library was added after this comparison: most of its magnets, ordered alloys and semimetals, every crystal of over 24 atoms, and those with Pr, Nd or a noble gas.", "properties": {"valence offset": {"bar": "missed, with a mean error in a change of 0.92 eV, against a bar of 0.35 and 1.76 for predicting no change", "least_change_taken_as_resolved": "0.95 eV"}, "conduction offset": {"bar": "missed, with a mean error in a change of 0.70 eV, against a bar of 0.35 and 1.42 for predicting no change", "least_change_taken_as_resolved": "0.95 eV"}}}, "warnings": ["Only those faces of Zn₃Mo₂O₉ that have small cells were tried, so it may have one of lower energy.", "Nothing tests how far the two crystals would react in time, or whether this interface could be grown. Other faces, endings or oxygen contents can give very different values."], "caution": "Some of these results are doubtful; see the notes after them.", "substrate": {"formula": "TiO2", "space_group": "P4_2/mnm", "lattice_lengths_A": [4.587, 4.587, 2.957], "face": "(110)", "cells_in_the_ending": 1, "outer_planes_before_relaxing": "O, Ti₂O₂ at 1.3 Å, O at 2.5 Å", "on_the_relaxed_bare_face": "each element's outermost atom lies at a depth of 0.0 Å for O and 1.1 Å for Ti", "hse06_gap_eV": 3.37, "r2scan_rvv10_gap_without_spin_orbit_coupling_eV": 2.21, "spin_orbit_coupling_included": false, "bare_ionisation_energy_eV": 8.06, "bare_electron_affinity_eV": 4.69}, "film": {"formula": "Zn3Mo2O9", "space_group": "P2_1/m", "lattice_lengths_A": [7.721, 7.091, 8.348], "face": "(101)", "cells_in_the_ending": 1, "outer_planes_before_relaxing": "ZnO₂, O at 0.3 Å, MoO at 1.0 Å, ZnMoO₄ at 1.6 Å (the cut goes through a plane of Zn₂O₄, and leaves it partly filled, with ZnO₂)", "on_the_relaxed_bare_face": "each element's outermost atom lies at a depth of 0.0 Å for O, 0.4 Å for Zn and 0.9 Å for Mo", "note": "The lattice lengths are the unstrained crystal's, and the bare levels the strained film's.", "hse06_gap_eV": 4.4, "r2scan_rvv10_gap_without_spin_orbit_coupling_eV": 3.17, "spin_orbit_coupling_included": true, "bare_ionisation_energy_eV": 7.83, "bare_electron_affinity_eV": 3.42}, "fit": "1 cell of Zn₃Mo₂O₉(101) on 5 of TiO₂(110), with [010] along [1-11], in 95.9 Å² and 320 atoms; the film is strained by +3.2% and −4.5% in the plane and +0.7% along its normal", "values": {"valence_offset_eV": 0.18, "conduction_offset_eV": 1.21, "work_of_separation_J_per_m2": 0.92, "shortest_distance_across_A": 1.8, "interface_dipole_eV": -0.05, "alignment": "staggered (type II), with the lower conduction edge in TiO₂ and the higher valence edge in Zn₃Mo₂O₉"}, "standard_errors": {}, "definitions": {"valence_offset_eV": "The film's valence edge less the substrate's.", "conduction_offset_eV": "The film's conduction edge less the substrate's.", "work_of_separation_J_per_m2": "The energy to part the interface into two relaxed slabs, with the film still strained.", "shortest_distance_across_A": "The shortest distance between an atom of the substrate and one of the film.", "interface_dipole_eV": "How far joining raises the film's levels against the substrate's, from where a common vacuum level puts them."}, "search": ["the learned potential PET-MAD, with D3's dispersion, relaxed 32 placings, and has a work of separation of 0.98 J/m² for this one", "TiO₂ ends, before relaxing and in one cell of its face, in O, Ti₂O₂ at 1.3 Å, O at 2.5 Å", "Zn₃Mo₂O₉ ends, before relaxing and in one cell of its face, in ZnO₂, O at 0.3 Å, MoO at 1.0 Å, ZnMoO₄ at 1.6 Å (the cut goes through a plane of Zn₂O₄, and leaves it partly filled, with ZnO₂)"], "other_endings": [], "bonding": "shortest distance across 1.80 Å (O–Ti, the film's atom first); contacts within 1.17 times their covalent radii and 0.7 Å of both atoms' shortest: O–Ti 4.2 per nm² at 1.80–2.42 Å, Zn–O 3.1 per nm² at 1.91–2.11 Å, Mo–O 1.0 per nm² at 2.09 Å", "structure": {"cell_A": [[2.957, 6.488, 0.0], [-11.83, 6.488, 0.0], [0.0, 0.0, 53.76]], "symbols": "O Ti Ti O O O O Ti Ti O O O O Ti Ti O O O O Ti Ti O O O O Ti Ti O O O O Ti Ti O O O O Ti Ti O O O O Ti Ti O O O O Ti Ti O O O O Ti Ti O O O O Ti Ti O O O O Ti Ti O O O O Ti Ti O O O O Ti Ti O O O O Ti Ti O O O O Ti Ti O O O O Ti Ti O O O O Ti Ti O O O O Ti Ti O O O O Ti Ti O O O O Ti Ti O O O O Ti Ti O O O O Ti Ti O O O O Ti Ti O O O O Ti Ti O O O O Ti Ti O O O O Ti Ti O O O O Ti Ti O O O O Ti Ti O O O O Ti Ti O O O O O Zn O O Mo O O Zn Mo O O O Zn Zn O O O Mo Zn O O Mo O O Zn O O O O Zn O O Mo O O Zn Mo O O O Zn Zn O O O Mo Zn O O Mo O O Zn O O O O Zn O O Mo O O Zn Mo O O O Zn Zn O O O Mo Zn O O Mo O O Zn O O O O Zn O O Mo O O Zn Mo O O O Zn Zn O O O Mo Zn O O Mo O O Zn O O O O Zn O O Mo O O Zn Mo O O O Zn Zn O O O Mo Zn O O Mo O O Zn O O", "substrate_atoms": 180, "positions_from_the_learned_potential_A": [[-8.86, 6.48, 6.97], [-8.87, 9.73, 8.42], [-7.38, 6.49, 8.03], [-7.39, 8.51, 8.09], [-7.39, 10.95, 8.1], [-8.87, 6.49, 9.5], [-8.87, 9.73, 10.22], [-8.86, 6.49, 11.36], [-7.39, 9.73, 11.58], [-7.39, 11.67, 11.46], [-7.39, 7.79, 11.46], [-8.87, 9.73, 12.75], [-8.87, 6.49, 13.46], [-8.87, 9.73, 14.73], [-7.39, 6.49, 14.73], [-7.39, 8.46, 14.73], [-7.39, 11.0, 14.73], [-8.87, 6.49, 16.0], [-8.87, 9.73, 16.7], [-8.87, 6.49, 17.97], [-7.39, 9.73, 17.97], [-7.39, 11.71, 17.97], [-7.39, 7.76, 17.97], [-8.87, 9.73, 19.24], [-8.87, 6.49, 19.94], [-8.87, 9.77, 21.2], [-7.46, 6.55, 21.12], [-7.38, 8.46, 21.18], [-7.39, 11.01, 21.24], [-8.84, 6.55, 22.52], [-8.87, 9.62, 23.13], [-8.84, 6.41, 24.45], [-7.31, 9.68, 24.52], [-7.29, 11.69, 24.32], [-7.35, 7.73, 24.6], [-8.87, 9.93, 25.62], [-5.9, 6.48, 6.97], [-5.91, 9.73, 8.42], [-4.42, 6.49, 8.03], [-4.43, 8.51, 8.09], [-7.39, 4.46, 8.1], [-5.91, 6.49, 9.5], [-5.91, 9.73, 10.22], [-5.9, 6.49, 11.36], [-4.44, 9.73, 11.58], [-7.39, 5.19, 11.46], [-4.44, 7.79, 11.46], [-5.91, 9.73, 12.75], [-5.91, 6.49, 13.46], [-5.91, 9.73, 14.73], [-4.44, 6.49, 14.73], [-4.44, 8.46, 14.73], [-7.39, 4.51, 14.73], [-5.91, 6.49, 16.0], [-5.91, 9.73, 16.7], [-5.91, 6.49, 17.97], [-4.44, 9.73, 17.97], [-7.39, 5.22, 17.97], [-4.44, 7.76, 17.97], [-5.91, 9.73, 19.24], [-5.91, 6.49, 19.94], [-5.92, 9.77, 21.28], [-4.42, 6.56, 21.1], [-4.43, 8.45, 21.2], [-7.39, 4.53, 21.23], [-5.91, 6.51, 22.46], [-5.87, 9.66, 23.18], [-5.9, 6.51, 24.23], [-4.42, 9.66, 24.66], [-7.36, 5.24, 24.59], [-4.44, 7.69, 24.65], [-5.94, 9.78, 25.7], [-2.95, 6.48, 6.97], [-5.91, 3.24, 8.42], [-1.46, 6.49, 8.03], [-1.47, 8.51, 8.09], [-4.43, 4.46, 8.1], [-2.96, 6.49, 9.5], [-2.96, 9.73, 10.22], [-2.95, 6.49, 11.36], [-4.44, 3.24, 11.58], [-4.44, 5.19, 11.46], [-1.48, 7.79, 11.46], [-2.96, 9.73, 12.75], [-2.96, 6.49, 13.46], [-2.96, 9.73, 14.73], [-1.48, 6.49, 14.73], [-1.48, 8.46, 14.73], [-4.44, 4.51, 14.73], [-2.96, 6.49, 16.0], [-2.96, 9.73, 16.7], [-2.96, 6.49, 17.97], [-4.44, 3.24, 17.97], [-4.44, 5.22, 17.97], [-1.48, 7.76, 17.97], [-2.96, 9.73, 19.24], [-2.96, 6.49, 19.94], [-5.92, 3.3, 21.25], [-1.42, 6.56, 21.17], [-1.5, 8.46, 21.2], [-4.44, 4.53, 21.23], [-2.98, 6.49, 22.51], [-2.97, 9.7, 23.2], [-2.95, 6.37, 24.33], [-4.45, 3.19, 24.44], [-4.47, 5.22, 24.54], [-1.54, 7.7, 24.6], [-5.89, 3.29, 25.74], [-11.82, 6.48, 6.97], [0.0, 3.24, 8.42], [-10.33, 6.49, 8.03], [-10.35, 8.51, 8.09], [1.48, 4.46, 8.1], [0.0, 0.0, 9.5], [0.0, 3.24, 10.22], [-11.82, 6.49, 11.36], [1.48, 3.24, 11.58], [1.48, 5.19, 11.46], [-10.35, 7.79, 11.46], [0.0, 3.24, 12.75], [0.0, 0.0, 13.46], [-0.0, 3.24, 14.73], [-10.35, 6.49, 14.73], [-10.35, 8.46, 14.73], [1.48, 4.51, 14.73], [0.0, 0.0, 16.0], [-0.0, 3.24, 16.7], [0.0, 0.0, 17.97], [-10.35, 9.73, 17.97], [1.48, 5.22, 17.97], [-10.35, 7.76, 17.97], [-0.0, 3.24, 19.24], [0.0, 0.0, 19.94], [-0.03, 3.28, 21.2], [-10.39, 6.56, 21.27], [-10.36, 8.46, 21.18], [1.47, 4.53, 21.23], [0.01, 0.02, 22.47], [-0.03, 3.17, 23.16], [-8.87, 12.84, 24.55], [1.48, 3.27, 24.28], [1.4, 5.19, 24.3], [-10.36, 7.72, 24.67], [0.08, 3.19, 25.69], [0.01, 6.48, 6.97], [-2.95, 3.24, 8.42], [1.5, 6.49, 8.03], [-1.47, 2.03, 8.09], [-1.47, 4.46, 8.1], [0.0, 6.49, 9.5], [-2.96, 3.24, 10.22], [0.01, 6.49, 11.36], [-1.48, 3.24, 11.58], [-1.48, 5.19, 11.46], [-1.48, 1.3, 11.46], [-2.96, 3.24, 12.75], [-0.0, 6.49, 13.46], [-2.96, 3.24, 14.73], [1.48, 6.49, 14.73], [-1.48, 1.97, 14.73], [-1.48, 4.51, 14.73], [-0.0, 6.49, 16.0], [-2.96, 3.24, 16.7], [-0.0, 6.49, 17.97], [-1.48, 3.24, 17.97], [-1.48, 5.22, 17.97], [-1.48, 1.27, 17.97], [-2.96, 3.24, 19.24], [-0.0, 6.49, 19.94], [-2.96, 3.28, 21.28], [1.52, 6.53, 21.2], [-1.48, 1.98, 21.19], [-1.48, 4.53, 21.23], [-0.03, 6.56, 22.48], [-2.99, 3.19, 23.17], [0.02, 6.52, 24.39], [-1.41, 3.2, 24.64], [-1.48, 5.19, 24.46], [-1.45, 1.21, 24.55], [-2.96, 3.26, 25.68], [-2.18, 1.34, 46.71], [-0.87, 4.15, 46.79], [-0.27, 6.09, 46.41], [-10.56, 7.36, 46.53], [-1.92, 6.95, 45.94], [-1.66, 2.83, 45.86], [-9.15, 5.06, 45.55], [-7.85, 7.85, 45.66], [-7.31, 9.78, 45.19], [-9.38, 6.87, 45.42], [-6.12, 5.24, 45.14], [-3.1, 3.57, 45.16], [0.5, 5.54, 44.74], [-6.06, 7.07, 44.73], [-4.5, 10.51, 44.73], [-0.65, 2.36, 44.5], [-8.83, 10.74, 44.72], [-5.72, 9.02, 44.45], [-2.53, 7.38, 44.34], [-4.6, 4.44, 44.31], [-2.84, 9.13, 44.28], [-4.06, 6.53, 44.09], [1.75, 4.95, 43.69], [-9.96, 7.29, 43.8], [-1.42, 6.88, 43.08], [0.35, 1.7, 42.96], [2.29, 6.33, 42.71], [1.09, 3.72, 42.61], [-7.82, 4.48, 42.65], [-6.63, 7.13, 42.71], [-5.91, 9.12, 42.5], [-4.31, 4.13, 42.36], [-7.48, 10.02, 41.75], [-7.38, 5.89, 41.67], [-2.88, 1.84, 41.24], [-1.66, 4.45, 41.32], [-1.07, 6.47, 41.21], [-3.2, 3.58, 41.12], [0.1, 1.82, 41.01], [-8.8, 6.63, 40.98], [-4.96, 8.56, 40.93], [0.26, 3.75, 40.63], [1.74, 6.99, 40.63], [-6.35, 5.43, 40.33], [-2.51, 7.36, 40.28], [0.42, 5.68, 40.24], [-8.11, 10.41, 40.14], [-10.24, 7.52, 40.05], [-8.43, 12.15, 40.02], [-9.65, 9.54, 39.94], [-3.94, 8.09, 39.58], [-3.82, 3.96, 39.51], [-7.0, 9.88, 38.9], [-5.39, 4.84, 38.75], [-3.51, 9.48, 38.56], [-4.74, 6.89, 38.52], [-1.58, 1.09, 38.49], [-0.34, 3.68, 38.54], [0.31, 5.74, 38.3], [-9.91, 7.18, 38.16], [-1.25, 6.62, 37.55], [-1.14, 2.49, 37.48], [-8.48, 4.92, 37.04], [-7.26, 7.52, 37.12], [-6.67, 9.54, 37.01], [-8.8, 6.65, 36.91], [-5.5, 4.89, 36.81], [-2.57, 3.21, 36.78], [1.28, 5.14, 36.73], [-5.34, 6.82, 36.43], [-3.86, 10.06, 36.43], [-0.12, 2.01, 36.13], [-8.11, 10.43, 36.08], [-5.18, 8.75, 36.04], [-1.88, 6.99, 35.94], [-4.01, 4.1, 35.85], [-2.2, 8.73, 35.82], [-3.42, 6.12, 35.74], [-9.54, 11.16, 35.38], [-9.42, 7.03, 35.31], [-0.77, 6.46, 34.7], [-10.99, 7.91, 34.55], [2.72, 6.06, 34.36], [1.5, 3.48, 34.32], [-7.18, 4.16, 34.29], [-5.94, 6.75, 34.34], [-5.29, 8.81, 34.1], [-3.68, 3.77, 33.96], [-6.85, 9.69, 33.35], [-6.73, 5.56, 33.28], [-2.25, 1.5, 32.84], [-1.03, 4.1, 32.92], [-0.44, 6.13, 32.8], [-2.56, 3.23, 32.71], [-11.1, 7.96, 32.61], [-8.17, 6.28, 32.58], [-4.32, 8.21, 32.53], [0.89, 3.41, 32.23], [2.37, 6.65, 32.23], [-5.72, 5.08, 31.93], [-1.88, 7.02, 31.88], [1.05, 5.33, 31.84], [-7.48, 10.06, 31.74], [-9.61, 7.17, 31.65], [-7.82, 11.81, 31.63], [-9.01, 9.18, 31.52], [-3.3, 7.78, 31.18], [-3.2, 3.65, 31.13], [-6.34, 9.54, 30.52], [-4.76, 4.51, 30.3], [-2.84, 9.21, 30.28], [-4.1, 6.56, 30.14], [-1.6, 1.03, 30.27], [0.19, 3.35, 30.26], [0.61, 5.47, 29.98], [-9.24, 6.76, 29.7], [-1.01, 6.03, 29.07], [-0.85, 2.28, 29.28], [-7.64, 4.7, 28.45], [-6.84, 7.34, 28.33], [-6.01, 9.38, 28.55], [-8.29, 6.33, 28.29], [-4.87, 4.74, 28.32], [-1.97, 3.32, 28.43], [1.89, 5.21, 28.6], [-4.77, 6.66, 28.17], [-3.17, 9.79, 27.78], [0.06, 1.37, 28.1], [-7.28, 10.84, 28.16], [-4.5, 8.47, 27.94], [-1.31, 6.77, 27.51], [-3.36, 4.05, 27.37], [-1.47, 8.49, 27.77], [-2.83, 6.08, 26.8], [-8.91, 10.82, 27.49], [-9.04, 6.58, 26.64], [0.03, 6.42, 26.44], [-10.52, 8.04, 26.68], [-8.86, 12.39, 26.28], [-9.43, 9.18, 27.89]], "relaxed_positions_A": [[-8.86, 6.48, 6.97], [-8.87, 9.73, 8.42], [-7.38, 6.49, 8.03], [-7.39, 8.51, 8.09], [-7.39, 10.95, 8.1], [-8.87, 6.49, 9.5], [-8.87, 9.73, 10.22], [-8.86, 6.49, 11.36], [-7.39, 9.73, 11.58], [-7.39, 11.67, 11.46], [-7.39, 7.79, 11.46], [-8.87, 9.73, 12.75], [-8.87, 6.49, 13.46], [-8.87, 9.73, 14.73], [-7.39, 6.49, 14.73], [-7.39, 8.46, 14.73], [-7.39, 11.0, 14.73], [-8.87, 6.49, 16.0], [-8.87, 9.73, 16.7], [-8.87, 6.49, 17.97], [-7.39, 9.73, 17.97], [-7.39, 11.71, 17.97], [-7.39, 7.76, 17.97], [-8.87, 9.73, 19.24], [-8.87, 6.49, 19.94], [-8.84, 9.73, 21.21], [-7.45, 6.48, 21.14], [-7.38, 8.46, 21.18], [-7.39, 11.01, 21.24], [-8.84, 6.55, 22.52], [-8.87, 9.62, 23.13], [-8.83, 6.41, 24.51], [-7.31, 9.7, 24.5], [-7.29, 11.7, 24.31], [-7.35, 7.73, 24.59], [-8.87, 9.94, 25.61], [-5.9, 6.48, 6.97], [-5.91, 9.73, 8.42], [-4.42, 6.49, 8.03], [-4.43, 8.51, 8.09], [-7.39, 4.46, 8.1], [-5.91, 6.49, 9.5], [-5.91, 9.73, 10.22], [-5.9, 6.49, 11.36], [-4.44, 9.73, 11.58], [-7.39, 5.19, 11.46], [-4.44, 7.79, 11.46], [-5.91, 9.73, 12.75], [-5.91, 6.49, 13.46], [-5.91, 9.73, 14.73], [-4.44, 6.49, 14.73], [-4.44, 8.46, 14.73], [-7.39, 4.51, 14.73], [-5.91, 6.49, 16.0], [-5.91, 9.73, 16.7], [-5.91, 6.49, 17.97], [-4.44, 9.73, 17.97], [-7.39, 5.22, 17.97], [-4.44, 7.76, 17.97], [-5.91, 9.73, 19.24], [-5.91, 6.49, 19.94], [-5.9, 9.72, 21.27], [-4.41, 6.48, 21.11], [-4.42, 8.45, 21.2], [-7.39, 4.53, 21.22], [-5.91, 6.51, 22.47], [-5.87, 9.67, 23.18], [-5.9, 6.51, 24.25], [-4.43, 9.66, 24.66], [-7.35, 5.25, 24.61], [-4.44, 7.69, 24.64], [-5.94, 9.78, 25.7], [-2.95, 6.48, 6.97], [-5.91, 3.24, 8.42], [-1.46, 6.49, 8.03], [-1.47, 8.51, 8.09], [-4.43, 4.46, 8.1], [-2.96, 6.49, 9.5], [-2.96, 9.73, 10.22], [-2.95, 6.49, 11.36], [-4.44, 3.24, 11.58], [-4.44, 5.19, 11.46], [-1.48, 7.79, 11.46], [-2.96, 9.73, 12.75], [-2.96, 6.49, 13.46], [-2.96, 9.73, 14.73], [-1.48, 6.49, 14.73], [-1.48, 8.46, 14.73], [-4.44, 4.51, 14.73], [-2.96, 6.49, 16.0], [-2.96, 9.73, 16.7], [-2.96, 6.49, 17.97], [-4.44, 3.24, 17.97], [-4.44, 5.22, 17.97], [-1.48, 7.76, 17.97], [-2.96, 9.73, 19.24], [-2.96, 6.49, 19.94], [-5.91, 3.24, 21.26], [-1.42, 6.51, 21.19], [-1.5, 8.45, 21.2], [-4.44, 4.53, 21.22], [-2.98, 6.48, 22.52], [-2.97, 9.7, 23.2], [-2.95, 6.37, 24.36], [-4.46, 3.19, 24.47], [-4.47, 5.22, 24.55], [-1.54, 7.7, 24.6], [-5.89, 3.29, 25.74], [-11.82, 6.48, 6.97], [0.0, 3.24, 8.42], [-10.33, 6.49, 8.03], [-10.35, 8.51, 8.09], [1.48, 4.46, 8.1], [0.0, 0.0, 9.5], [0.0, 3.24, 10.22], [-11.82, 6.49, 11.36], [1.48, 3.24, 11.58], [1.48, 5.19, 11.46], [-10.35, 7.79, 11.46], [0.0, 3.24, 12.75], [0.0, 0.0, 13.46], [0.0, 3.24, 14.73], [-10.35, 6.49, 14.73], [-10.35, 8.46, 14.73], [1.48, 4.51, 14.73], [0.0, 0.0, 16.0], [0.0, 3.24, 16.7], [0.0, 0.0, 17.97], [-10.35, 9.73, 17.97], [1.48, 5.22, 17.97], [-10.35, 7.76, 17.97], [0.0, 3.24, 19.24], [0.0, 0.0, 19.94], [0.01, 3.24, 21.2], [-10.36, 6.5, 21.3], [-10.36, 8.45, 21.18], [1.47, 4.52, 21.23], [0.01, 0.01, 22.48], [-0.03, 3.18, 23.15], [-8.88, 12.84, 24.55], [1.47, 3.28, 24.3], [1.4, 5.2, 24.3], [-10.37, 7.73, 24.68], [0.08, 3.19, 25.68], [0.01, 6.48, 6.97], [-2.95, 3.24, 8.42], [1.5, 6.49, 8.03], [-1.47, 2.03, 8.09], [-1.47, 4.46, 8.1], [0.0, 6.49, 9.5], [-2.96, 3.24, 10.22], [0.01, 6.49, 11.36], [-1.48, 3.24, 11.58], [-1.48, 5.19, 11.46], [-1.48, 1.3, 11.46], [-2.96, 3.24, 12.75], [0.0, 6.49, 13.46], [-2.96, 3.24, 14.73], [1.48, 6.49, 14.73], [-1.48, 1.97, 14.73], [-1.48, 4.51, 14.73], [0.0, 6.49, 16.0], [-2.96, 3.24, 16.7], [0.0, 6.49, 17.97], [-1.48, 3.24, 17.97], [-1.48, 5.22, 17.97], [-1.48, 1.27, 17.97], [-2.96, 3.24, 19.24], [0.0, 6.49, 19.94], [-2.94, 3.25, 21.29], [1.53, 6.49, 21.19], [-1.48, 1.97, 21.19], [-1.48, 4.53, 21.23], [-0.03, 6.55, 22.48], [-2.99, 3.19, 23.17], [0.02, 6.52, 24.4], [-1.41, 3.2, 24.63], [-1.47, 5.19, 24.46], [-1.45, 1.21, 24.54], [-2.96, 3.26, 25.68], [-2.18, 1.35, 46.72], [-0.86, 4.15, 46.8], [-0.27, 6.1, 46.41], [-10.55, 7.37, 46.54], [-1.92, 6.95, 45.94], [-1.66, 2.84, 45.87], [-9.15, 5.07, 45.55], [-7.85, 7.86, 45.67], [-7.3, 9.79, 45.2], [-9.38, 6.88, 45.42], [-6.12, 5.25, 45.14], [-3.09, 3.58, 45.16], [0.5, 5.54, 44.74], [-6.05, 7.08, 44.73], [-4.49, 10.52, 44.73], [-0.65, 2.37, 44.51], [-8.83, 10.75, 44.73], [-5.72, 9.02, 44.46], [-2.53, 7.39, 44.34], [-4.6, 4.45, 44.32], [-2.83, 9.13, 44.28], [-4.05, 6.54, 44.1], [1.75, 4.96, 43.69], [-9.96, 7.29, 43.8], [-1.42, 6.88, 43.08], [0.35, 1.71, 42.97], [2.3, 6.33, 42.72], [1.09, 3.72, 42.61], [-7.82, 4.48, 42.66], [-6.63, 7.13, 42.71], [-5.91, 9.13, 42.5], [-4.31, 4.13, 42.36], [-7.48, 10.03, 41.76], [-7.37, 5.9, 41.68], [-2.88, 1.85, 41.24], [-1.66, 4.46, 41.33], [-1.07, 6.48, 41.21], [-3.19, 3.59, 41.12], [0.1, 1.83, 41.02], [-8.79, 6.63, 40.98], [-4.95, 8.57, 40.94], [0.26, 3.76, 40.64], [1.75, 7.0, 40.63], [-6.35, 5.44, 40.33], [-2.51, 7.37, 40.28], [0.42, 5.69, 40.25], [-8.11, 10.42, 40.15], [-10.23, 7.52, 40.06], [-8.42, 12.15, 40.02], [-9.65, 9.54, 39.95], [-3.94, 8.09, 39.58], [-3.82, 3.96, 39.52], [-7.0, 9.88, 38.9], [-5.38, 4.84, 38.76], [-3.5, 9.49, 38.57], [-4.73, 6.9, 38.52], [-1.57, 1.1, 38.5], [-0.34, 3.68, 38.55], [0.31, 5.74, 38.31], [-9.91, 7.19, 38.17], [-1.25, 6.62, 37.55], [-1.13, 2.49, 37.49], [-8.48, 4.92, 37.04], [-7.25, 7.53, 37.13], [-6.67, 9.55, 37.01], [-8.79, 6.66, 36.92], [-5.49, 4.9, 36.82], [-2.56, 3.21, 36.78], [1.28, 5.15, 36.74], [-5.33, 6.83, 36.43], [-3.85, 10.07, 36.43], [-0.12, 2.02, 36.13], [-8.1, 10.44, 36.08], [-5.17, 8.76, 36.05], [-1.88, 7.0, 35.95], [-4.0, 4.11, 35.86], [-2.19, 8.73, 35.82], [-3.42, 6.13, 35.75], [-9.54, 11.16, 35.38], [-9.42, 7.03, 35.32], [-0.76, 6.46, 34.7], [-10.98, 7.91, 34.56], [2.73, 6.07, 34.37], [1.5, 3.48, 34.32], [-7.17, 4.17, 34.3], [-5.94, 6.76, 34.35], [-5.29, 8.81, 34.11], [-3.67, 3.77, 33.97], [-6.85, 9.7, 33.35], [-6.73, 5.56, 33.29], [-2.25, 1.5, 32.84], [-1.02, 4.11, 32.92], [-0.43, 6.13, 32.81], [-2.56, 3.24, 32.72], [-11.09, 7.97, 32.62], [-8.16, 6.28, 32.58], [-4.32, 8.22, 32.54], [0.9, 3.41, 32.23], [2.38, 6.65, 32.23], [-5.72, 5.09, 31.93], [-1.87, 7.02, 31.88], [1.06, 5.34, 31.85], [-7.48, 10.07, 31.75], [-9.6, 7.18, 31.66], [-7.82, 11.81, 31.63], [-9.0, 9.19, 31.52], [-3.29, 7.78, 31.19], [-3.19, 3.65, 31.12], [-6.33, 9.54, 30.53], [-4.75, 4.51, 30.32], [-2.86, 9.21, 30.25], [-4.11, 6.57, 30.15], [-1.65, 1.04, 30.26], [0.17, 3.35, 30.27], [0.59, 5.48, 30.0], [-9.26, 6.77, 29.7], [-1.03, 6.02, 29.07], [-0.87, 2.28, 29.28], [-7.64, 4.71, 28.47], [-6.86, 7.35, 28.35], [-6.01, 9.39, 28.57], [-8.3, 6.33, 28.3], [-4.87, 4.74, 28.33], [-1.95, 3.34, 28.39], [1.88, 5.21, 28.61], [-4.78, 6.67, 28.2], [-3.17, 9.76, 27.84], [0.07, 1.37, 28.12], [-7.28, 10.86, 28.16], [-4.54, 8.47, 27.88], [-1.32, 6.76, 27.5], [-3.37, 4.05, 27.37], [-1.47, 8.49, 27.76], [-2.83, 6.09, 26.76], [-8.91, 10.84, 27.51], [-9.02, 6.57, 26.62], [0.04, 6.4, 26.43], [-10.54, 8.04, 26.7], [-8.85, 12.39, 26.29], [-9.42, 9.18, 27.86]], "largest_force_eV_per_A": 0.063}, "notes_on_the_results": {"warnings": ["Zn₃Mo₂O₉'s bare levels, and so the dipole, are those of its partly filled plane, and may be far from a real surface's. So may the line-up, where the crystals hardly bond.", "The joined cell has rearranged, moving an atom of O in Zn₃Mo₂O₉ by 2.0 Å, and another search could end elsewhere."]}, "run_times": ["structure search with the learned potential PET-MAD and D3 (320 atoms): 1,458 s on 16 vCPUs (AMD EPYC).", "r²SCAN+rVV10 potentials and edges of a bulk crystal in our DFT code, 2 runs (6 to 28 atoms): 4 to 9 s each on 16 vCPUs (AMD EPYC).", "HSE06 band edges of a bulk crystal in our DFT code (6 atoms): 6 s on 16 vCPUs (AMD EPYC).", "HSE06 band edges of a bulk crystal in our DFT code (28 atoms): 12 s on 60 vCPUs (AMD EPYC).", "r²SCAN+rVV10 relaxation of a slab in our DFT code, 3 runs (140 to 320 atoms): 119 to 1,704 s each on 16 vCPUs (AMD EPYC).", "r²SCAN+rVV10 single point of a slab in our DFT code (320 atoms): 459 s on 60 vCPUs (Intel Xeon).", "r²SCAN+rVV10 single point of a slab in our DFT code, 2 runs (140 to 180 atoms): 111 to 118 s each on 16 vCPUs (AMD EPYC)."]}